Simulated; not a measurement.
{"series": "Adsorption of the hydrides of C, N, O and F on GaAs(100)-(2×2), ending in As dimers with one H each", "what_changes": "the element", "about": "These values are gathered from the members' own records, and the series may have further members that aren't given here. A pair of members is compared in the methods that have both. The methods disagree on it if two put it in opposite orders, each by more than any stated margin, and it's otherwise too close to tell if one is within that margin. Signs are counted likewise. A percentage is null where the mean size is within the margin. Agreement between methods doesn't show that they're right.", "quantities": [{"quantity": "adsorption energy, in eV", "methods_and_checks": ["Plane-wave PAW DFT, with one adsorbate in a periodic slab's cell. A learned potential proposed the poses, r²SCAN+rVV10 relaxed the best, and the other functionals took its lowest structure, which they relaxed again on metals and left as it was elsewhere, so another form may be lower in them. Each value is for the lowest structure found in which the adsorbate stays whole, counted from the clean slab and the free adsorbate, and is negative for binding. A member that reacted in every start, or in effect in its lowest structure, is missing. Reactions weren't searched for and no barrier was calculated, so a member with no remark on a lower product may be only metastable too. Members can also differ in their cell, as each one's coverage shows, and unlike surfaces in their slab's thickness and in how fully they're ended."], "members": [{"member": "CH4", "note": "0.8 per nm²; no bond to the surface; its class is unchecked against measurements", "r²SCAN+rVV10": -0.16, "rev-vdW-DF2": -0.14, "RPBE-D3": -0.17, "HSE06-D3": -0.21, "ωB97M-V": -0.2}, {"member": "NH3", "note": "0.8 per nm²; no bond to the surface; its class is unchecked against measurements", "r²SCAN+rVV10": -0.34, "rev-vdW-DF2": -0.28, "RPBE-D3": -0.3, "HSE06-D3": -0.36, "ωB97M-V": -0.38}, {"member": "H2O", "note": "0.8 per nm²; no bond to the surface; its class is unchecked against measurements", "r²SCAN+rVV10": -0.36, "rev-vdW-DF2": -0.28, "RPBE-D3": -0.27, "HSE06-D3": -0.33, "ωB97M-V": -0.38}, {"member": "HF", "note": "0.8 per nm²; no bond to the surface; its class is unchecked against measurements", "r²SCAN+rVV10": -0.32, "rev-vdW-DF2": -0.26, "RPBE-D3": -0.24, "HSE06-D3": -0.28, "ωB97M-V": -0.29}], "agreement": {"margin": 0.05, "all methods": {"on_each_member's_sign": {"agree": 4, "disagree": 0}, "on_each_pair's_order": {"agree": 3, "disagree": 0, "too_close_to_tell": 3}}, "rev-vdW-DF2 against r²SCAN+rVV10": {"on_each_member's_sign": {"agree": 4, "disagree": 0}, "on_each_pair's_order": {"agree": 3, "disagree": 0, "too_close_to_tell": 3}, "mean_difference": 0.055, "mean_absolute_difference_as_percent_of_the_mean_size": 18.6, "mean_absolute_difference_in_changes_between_members_as_percent_of_their_mean_size": 29.0}, "RPBE-D3 against r²SCAN+rVV10": {"on_each_member's_sign": {"agree": 4, "disagree": 0}, "on_each_pair's_order": {"agree": 3, "disagree": 0, "too_close_to_tell": 3}, "mean_difference": 0.05, "mean_absolute_difference_as_percent_of_the_mean_size": 18.6, "mean_absolute_difference_in_changes_between_members_as_percent_of_their_mean_size": 54.8}, "HSE06-D3 against r²SCAN+rVV10": {"on_each_member's_sign": {"agree": 4, "disagree": 0}, "on_each_pair's_order": {"agree": 3, "disagree": 0, "too_close_to_tell": 3}, "mean_difference": 0.0, "mean_absolute_difference_as_percent_of_the_mean_size": 11.9, "mean_absolute_difference_in_changes_between_members_as_percent_of_their_mean_size": 51.6}, "ωB97M-V against r²SCAN+rVV10": {"on_each_member's_sign": {"agree": 4, "disagree": 0}, "on_each_pair's_order": {"agree": 3, "disagree": 0, "too_close_to_tell": 3}, "mean_difference": -0.0175, "mean_absolute_difference_as_percent_of_the_mean_size": 11.0, "mean_absolute_difference_in_changes_between_members_as_percent_of_their_mean_size": 37.1}}}]}